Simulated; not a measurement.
{"material": "I4₁/amd Sn(110) on Fddd SrN₆(011)", "family": "metals on semiconductors and insulators", "design": {"substrate": "SrN6", "film": "Sn", "fit": 1}, "method": "One abrupt interface between two stoichiometric slabs in vacuum, at 0 K, with the film strained to the substrate. Indices are on the axes of each space group's standard setting. Each crystal was relaxed beforehand in r²SCAN+rVV10 in VASP. The learned potential PET-MAD ranked its faces and endings, and with D3 chose the arrangement, and but for magnetic metals and some other magnets set the film's thinning and inner displacements and each slab's far face, which DFT holds as they are. r²SCAN+rVV10 in our DFT code (PAW, 480 eV, dipole correction) relaxed up to 6 Å on each side of the interface, and the same atoms of each slab alone, for up to three pairs of endings. The values are those of the pair with the highest work of separation less the cost of its two cuts, which is the potential's less what the bare slabs gain in DFT. Band edges are those of the unstrained bulk crystals in HSE06, plus any spin–orbit shift from r²SCAN in VASP, lined up by the atoms' potentials in each slab's middle, and followed to the interface along any field there.", "check_against_measurements": {"summary": "The barriers were compared with published measurements on 249 pairs, whatever face was measured and with a pair's two barriers related by its measured gap, and were 0.45 eV off for electrons and 0.53 for holes (root mean square), with the largest misses on wide gaps. Their differences between two substrates under one metal beat predicting none, though for electrons only narrowly without the gaps of over 5 eV, but those between two metals on one substrate didn't: they were 0.44 eV off against 0.38, though 70% of those measured at 0.2 eV or more had the right sign. The works were compared with those of 62 pairs, mostly from liquid drops on ceramics or glass and then raised by 28% (the median by which the solid metals' calculated surface energies exceed their liquids' measured surface tensions), and were 0.76 J/m² too high on average, most of all on nitrides, SiC and diamond, and their differences were worse than predicting none (1.04 against 0.54 J/m²). The dipole is unchecked. Where two metals' barriers were calculated to differ by 0.65 eV or more, the measured difference was typically a third of that, so a ranking of metals is the calculation's, and may not hold in real contacts. The 25 electron barriers that were calculated at 0.6 eV or less, with 1.5 eV or more for holes, were 0.5 eV too low on average. About a fifth of the library was added after this comparison: most of its magnets, ordered alloys and semimetals, every crystal of over 24 atoms, and those with Pr, Nd or a noble gas. Eleven electron barriers with those metals, seven of them Cr's, were then 0.77 eV off, or 0.43 without Cr on BN, which was 2.2 eV too low. Three more were stopped unfinished.", "properties": {"electron barrier": {"bar": "missed, with an error in a change of substrate of 0.63 eV, against a bar of 0.40 and 1.31 for predicting no change", "least_change_taken_as_resolved": "0.65 eV"}, "hole barrier": {"bar": "missed, with an error in a change of substrate of 0.80 eV, against a bar of 0.40 and 1.71 for predicting no change", "least_change_taken_as_resolved": "0.8 eV"}}, "failed": {"a barrier's change between two metals on one substrate": "an error of 0.44 eV, against a bar of 0.40 and 0.38 for predicting no change", "work of separation": "an error in a change of 1.04 J/m², against a bar of 0.45 and 0.54 for predicting no change"}}, "known_limit": "Against measurements of liquid metals on crystals with a gap, this method's works of separation did worse than predicting no change. They are those of ideal, clean faces, and can be many times the measured ones, above all on diamond, SiC and nitrides. Our DFT code often warns that a k-mesh, which is shifted off Γ, lacks the crystal's symmetry. For 107 bulk crystals with that warning, the HSE06 gaps were within 0.1 eV of VASP's. Its effect on the slabs is untested.", "warnings": ["Nothing tests how far the two crystals would react in time, or whether this interface could be grown. Other faces, endings or oxygen contents can give very different values."], "caution": "Some of these results are doubtful; see the notes after them.", "substrate": {"formula": "SrN6", "space_group": "Fddd", "lattice_lengths_A": [6.105, 11.567, 11.611], "face": "(011)", "cells_in_the_ending": 1, "outer_planes_before_relaxing": "N₂, N₂ at 0.5 Å, N₂ at 1.1 Å, Sr₂ at 1.6 Å", "on_the_relaxed_bare_face": "each element's outermost atom lies at a depth of 0.0 Å for N and 1.5 Å for Sr", "hse06_gap_eV": 4.91, "r2scan_rvv10_gap_without_spin_orbit_coupling_eV": 4.04, "spin_orbit_coupling_included": true, "bare_ionisation_energy_eV": 7.14, "bare_electron_affinity_eV": 2.22}, "film": {"formula": "Sn", "space_group": "I4_1/amd", "lattice_lengths_A": [5.836, 5.836, 3.185], "face": "(110)", "cells_in_the_ending": 1, "outer_planes_before_relaxing": "Sn, Sn at 2.1 Å", "note": "The lattice lengths are the unstrained crystal's, and the bare levels the strained film's.", "bare_work_function_eV": 4.54}, "fit": "4 cells of Sn(110) on 1 of SrN₆(011), with [001] along [100], in 50.0 Å² and 94 atoms; the film is strained by −0.7% and −4.2% in the plane and +1.9% along its normal", "values": {"electron_barrier_eV": 2.22, "hole_barrier_eV": 2.69, "work_of_separation_J_per_m2": 0.27, "shortest_distance_across_A": 3.21, "interface_dipole_eV": 0.1}, "standard_errors": {}, "definitions": {"electron_barrier_eV": "The substrate's conduction edge less the Fermi level.", "hole_barrier_eV": "The Fermi level less the substrate's valence edge.", "work_of_separation_J_per_m2": "The energy to part the interface into two relaxed slabs, with the film still strained.", "shortest_distance_across_A": "The shortest distance between an atom of the substrate and one of the film.", "interface_dipole_eV": "How far joining raises the film's levels against the substrate's, from where a common vacuum level puts them."}, "search": ["the learned potential PET-MAD, with D3's dispersion, relaxed 32 placings, and has a work of separation of 0.29 J/m² for this one", "SrN₆ ends, before relaxing and in one cell of its face, in N₂, N₂ at 0.5 Å, N₂ at 1.1 Å, Sr₂ at 1.6 Å", "Sn ends, before relaxing and in one cell of its face, in Sn, Sn at 2.1 Å"], "other_endings": [], "bonding": "shortest distance across 3.21 Å (Sn–N, the film's atom first); contacts within 1.17 times their covalent radii and 0.7 Å of both atoms' shortest: none", "structure": {"cell_A": [[6.105, 0.0, 0.0], [0.0, 8.195, 0.0], [0.0, 0.0, 46.08]], "symbols": "N N N N N N Sr Sr N N N N N N N N N N N N Sr Sr N N N N N N N N N N N N Sr Sr N N N N N N N N N N N N Sr Sr N N N N N N N N N N N N Sr Sr N N N N N N Sn Sn Sn Sn Sn Sn Sn Sn Sn Sn Sn Sn Sn Sn Sn Sn Sn Sn Sn Sn Sn Sn Sn Sn", "substrate_atoms": 70, "positions_from_the_learned_potential_A": [[0.57, 3.42, 6.91], [0.95, 7.52, 6.93], [1.55, 2.92, 7.26], [6.08, 7.01, 7.27], [2.57, 2.42, 7.63], [5.06, 6.51, 7.64], [4.59, 3.97, 8.4], [3.03, 8.06, 8.4], [5.19, 1.39, 8.89], [2.43, 5.48, 8.89], [6.1, 0.88, 9.42], [1.53, 4.98, 9.42], [0.91, 0.36, 9.94], [0.62, 4.45, 9.94], [3.69, 7.64, 10.95], [3.94, 3.55, 10.95], [4.58, 7.1, 11.48], [3.05, 3.01, 11.48], [5.47, 6.59, 12.04], [2.16, 2.49, 12.04], [1.53, 8.15, 12.5], [6.1, 4.05, 12.5], [2.16, 5.61, 12.97], [5.47, 1.51, 12.97], [3.05, 5.08, 13.52], [4.58, 0.98, 13.52], [3.94, 4.52, 14.06], [3.69, 0.42, 14.06], [0.64, 3.6, 15.04], [0.89, 7.69, 15.04], [1.53, 3.04, 15.57], [6.1, 7.14, 15.57], [2.41, 2.51, 16.13], [5.22, 6.6, 16.13], [4.58, 4.07, 16.6], [3.05, 8.16, 16.6], [5.22, 1.53, 17.06], [2.41, 5.63, 17.06], [6.1, 1.0, 17.62], [1.53, 5.09, 17.62], [0.89, 0.44, 18.16], [0.64, 4.54, 18.16], [3.69, 7.71, 19.14], [3.94, 3.61, 19.14], [4.58, 7.15, 19.67], [3.05, 3.05, 19.67], [5.47, 6.62, 20.23], [2.16, 2.52, 20.23], [1.53, 8.18, 20.7], [6.1, 4.08, 20.7], [2.16, 5.63, 21.19], [5.46, 1.53, 21.19], [3.06, 5.13, 21.74], [4.57, 1.02, 21.74], [3.96, 4.59, 22.27], [3.68, 0.49, 22.27], [0.62, 3.66, 23.3], [0.9, 7.77, 23.3], [1.54, 3.15, 23.82], [6.09, 7.25, 23.83], [2.45, 2.67, 24.36], [5.18, 6.76, 24.38], [4.6, 4.19, 24.77], [3.03, 0.1, 24.77], [5.07, 1.66, 25.53], [2.54, 5.75, 25.53], [6.07, 1.16, 25.91], [1.55, 5.24, 25.92], [0.93, 0.65, 26.32], [0.6, 4.71, 26.34], [1.68, 5.36, 39.17], [2.44, 7.41, 37.14], [3.2, 5.36, 34.98], [1.36, 7.3, 32.89], [1.58, 5.24, 30.7], [3.09, 7.17, 28.77], [0.16, 1.26, 39.17], [0.91, 3.31, 37.14], [1.67, 1.27, 34.98], [5.95, 3.2, 32.89], [0.08, 1.14, 30.72], [1.44, 3.08, 28.67], [4.74, 5.36, 39.17], [5.49, 7.41, 37.14], [0.15, 5.36, 34.98], [4.41, 7.31, 32.9], [4.63, 5.27, 30.72], [0.03, 7.17, 28.68], [3.21, 1.26, 39.17], [3.96, 3.31, 37.14], [4.73, 1.27, 34.98], [2.9, 3.21, 32.9], [3.13, 1.18, 30.73], [4.48, 3.08, 28.77]], "relaxed_positions_A": [[0.57, 3.42, 6.91], [0.95, 7.52, 6.93], [1.55, 2.92, 7.26], [6.08, 7.01, 7.27], [2.57, 2.42, 7.63], [5.06, 6.51, 7.64], [4.59, 3.97, 8.4], [3.03, 8.06, 8.4], [5.19, 1.39, 8.89], [2.43, 5.48, 8.89], [6.1, 0.88, 9.42], [1.53, 4.98, 9.42], [0.91, 0.36, 9.94], [0.62, 4.45, 9.94], [3.69, 7.64, 10.95], [3.94, 3.55, 10.95], [4.58, 7.1, 11.48], [3.05, 3.01, 11.48], [5.47, 6.59, 12.04], [2.16, 2.49, 12.04], [1.53, 8.15, 12.5], [6.1, 4.05, 12.5], [2.16, 5.61, 12.97], [5.47, 1.51, 12.97], [3.05, 5.08, 13.52], [4.58, 0.98, 13.52], [3.94, 4.52, 14.06], [3.69, 0.42, 14.06], [0.64, 3.6, 15.04], [0.89, 7.69, 15.04], [1.53, 3.04, 15.57], [6.1, 7.14, 15.57], [2.41, 2.51, 16.13], [5.22, 6.6, 16.13], [4.58, 4.07, 16.6], [3.05, 8.16, 16.6], [5.22, 1.53, 17.06], [2.41, 5.63, 17.06], [6.1, 1.0, 17.62], [1.53, 5.09, 17.62], [0.89, 0.44, 18.16], [0.64, 4.54, 18.16], [3.69, 7.71, 19.14], [3.94, 3.61, 19.14], [4.58, 7.15, 19.67], [3.05, 3.05, 19.67], [5.47, 6.62, 20.23], [2.16, 2.52, 20.23], [1.53, 8.18, 20.7], [6.1, 4.08, 20.7], [2.17, 5.64, 21.15], [5.46, 1.55, 21.15], [3.06, 5.13, 21.71], [4.57, 1.02, 21.71], [3.95, 4.59, 22.25], [3.69, 0.47, 22.25], [0.62, 3.65, 23.23], [0.91, 7.74, 23.23], [1.53, 3.12, 23.74], [6.11, 7.22, 23.76], [2.44, 2.61, 24.27], [5.2, 6.71, 24.31], [4.58, 4.15, 24.79], [3.05, 0.05, 24.79], [5.06, 1.62, 25.43], [2.56, 5.72, 25.44], [6.08, 1.15, 25.81], [1.55, 5.22, 25.82], [0.96, 0.68, 26.2], [0.59, 4.71, 26.22], [1.71, 5.32, 39.24], [2.46, 7.37, 37.21], [3.23, 5.32, 35.05], [1.32, 7.28, 32.99], [1.61, 5.23, 30.75], [3.03, 7.13, 28.79], [0.18, 1.22, 39.24], [0.93, 3.28, 37.21], [1.7, 1.23, 35.05], [5.96, 3.16, 33.0], [0.13, 1.09, 30.76], [1.44, 3.01, 28.8], [4.76, 5.32, 39.24], [5.51, 7.37, 37.21], [0.17, 5.32, 35.05], [4.37, 7.27, 33.0], [4.66, 5.25, 30.72], [-0.03, 7.1, 28.77], [3.24, 1.22, 39.24], [3.99, 3.28, 37.21], [4.75, 1.23, 35.05], [2.91, 3.17, 33.0], [3.19, 1.16, 30.72], [4.47, 3.07, 28.75]], "largest_force_eV_per_A": 0.049}, "notes_on_the_results": {"warnings": ["In the joined cell, through much of the slab of Sn, some distances between neighbours have changed by about 0.3 Å beyond any strain, so it may no longer have the structure that is named."]}, "run_times": ["structure search with the learned potential PET-MAD and D3 (94 atoms): 296 s on 16 vCPUs (AMD EPYC).", "r²SCAN+rVV10 potentials and edges of a bulk crystal in our DFT code (14 atoms): 7 s on 16 vCPUs (AMD EPYC).", "HSE06 band edges of a bulk crystal in our DFT code (14 atoms): 13 s on 16 vCPUs (AMD EPYC).", "r²SCAN+rVV10 relaxation of a slab in our DFT code, 3 runs (24 to 94 atoms): 63 to 450 s each on 16 vCPUs (Intel Xeon).", "r²SCAN+rVV10 single point of a slab in our DFT code, 3 runs (24 to 94 atoms): 41 to 280 s each on 16 vCPUs (Intel Xeon)."]}